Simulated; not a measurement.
{"series": "Adsorption of CF2 on bare HfO₂", "what_changes": "its form and face", "about": "These values are gathered from the members' own records, and the series may have further members that aren't given here. A pair of members is compared in the methods that have both. The methods disagree on it if two put it in opposite orders, each by more than any stated margin, and it's otherwise too close to tell if one is within that margin. Signs are counted likewise. A percentage is null where the mean size is within the margin. Agreement between methods doesn't show that they're right.", "quantities": [{"quantity": "adsorption energy, in eV", "methods_and_checks": ["Plane-wave PAW DFT, with one adsorbate in a periodic slab's cell. A learned potential proposed the poses, r²SCAN+rVV10 relaxed the best, and the other functionals took its lowest structure, which they relaxed again on metals and left as it was elsewhere, so another form may be lower in them. Each value is for the lowest structure found in which the adsorbate stays whole, counted from the clean slab and the free adsorbate, and is negative for binding. A member that reacted in every start, or in effect in its lowest structure, is missing. Reactions weren't searched for and no barrier was calculated, so a member with no remark on a lower product may be only metastable too. Members can also differ in their cell, as each one's coverage shows, and unlike surfaces in their slab's thickness and in how fully they're ended."], "members": [{"member": "bare monoclinic HfO₂(-111)", "note": "0.8 per nm²; C bonded to the surface's Hf at 2.23 Å; the search also met a lower product of a reaction, at -3.41 eV in r²SCAN+rVV10; its class is unchecked against measurements", "r²SCAN+rVV10": -1.99, "rev-vdW-DF2": -1.75, "RPBE-D3": -1.48, "HSE06-D3": -2.03, "ωB97M-V": -1.8}, {"member": "bare amorphous HfO₂", "note": "0.8 per nm²; C bonded to the surface's Hf at 2.40 Å; the search also met a lower product of a reaction, at -4.06 eV in r²SCAN+rVV10; its class is unchecked against measurements", "r²SCAN+rVV10": -2.27, "rev-vdW-DF2": -1.99, "RPBE-D3": -1.66, "HSE06-D3": -2.23, "ωB97M-V": -2.12}], "agreement": {"margin": 0.05, "all methods": {"on_each_member's_sign": {"agree": 2, "disagree": 0}, "on_each_pair's_order": {"agree": 1, "disagree": 0}}, "rev-vdW-DF2 against r²SCAN+rVV10": {"on_each_member's_sign": {"agree": 2, "disagree": 0}, "on_each_pair's_order": {"agree": 1, "disagree": 0}, "mean_difference": 0.26, "mean_absolute_difference_as_percent_of_the_mean_size": 12.2, "mean_absolute_difference_in_changes_between_members_as_percent_of_their_mean_size": 14.3}, "RPBE-D3 against r²SCAN+rVV10": {"on_each_member's_sign": {"agree": 2, "disagree": 0}, "on_each_pair's_order": {"agree": 1, "disagree": 0}, "mean_difference": 0.56, "mean_absolute_difference_as_percent_of_the_mean_size": 26.3, "mean_absolute_difference_in_changes_between_members_as_percent_of_their_mean_size": 35.7}, "HSE06-D3 against r²SCAN+rVV10": {"on_each_member's_sign": {"agree": 2, "disagree": 0}, "on_each_pair's_order": {"agree": 1, "disagree": 0}, "mean_difference": 0.0, "mean_absolute_difference_as_percent_of_the_mean_size": 1.9, "mean_absolute_difference_in_changes_between_members_as_percent_of_their_mean_size": 28.6}, "ωB97M-V against r²SCAN+rVV10": {"on_each_member's_sign": {"agree": 2, "disagree": 0}, "on_each_pair's_order": {"agree": 1, "disagree": 0}, "mean_difference": 0.17, "mean_absolute_difference_as_percent_of_the_mean_size": 8.0, "mean_absolute_difference_in_changes_between_members_as_percent_of_their_mean_size": 14.3}}}]}